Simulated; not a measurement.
{"material": "P-4m2 AlGaAs₂(100) [zincblende (110)] on C2/c ZrMo₂O₈(001)", "family": "junctions of semiconductors and insulators", "design": {"substrate": "ZrMo2O8", "film": "AlGaAs2", "fit": 1}, "method": "One abrupt interface between two stoichiometric slabs in vacuum, at 0 K, with the film strained to the substrate. Indices are on the axes of each space group's standard setting. Each crystal was relaxed beforehand in r²SCAN+rVV10 in VASP. The learned potential PET-MAD ranked its faces and endings, and with D3 chose the arrangement, and but for magnetic metals and some other magnets set the film's thinning and inner displacements and each slab's far face, which DFT holds as they are. r²SCAN+rVV10 in our DFT code (PAW, 480 eV, dipole correction) relaxed up to 6 Å on each side of the interface, and the same atoms of each slab alone, for up to three pairs of endings. The values are those of the pair with the highest work of separation less the cost of its two cuts, which is the potential's less what the bare slabs gain in DFT. Band edges are those of the unstrained bulk crystals in HSE06, plus any spin–orbit shift from r²SCAN in VASP, lined up by the atoms' potentials in each slab's middle, and followed to the interface along any field there.", "check_against_measurements": {"summary": "The valence offsets were compared with published measurements on 103 pairs, whatever face was measured, and the conduction offsets on 40, many of them derived from measured gaps. They were 0.91 and 0.93 eV off (root mean square). Half of the valence offsets were within 0.38 eV, but 19 missed by over 1 eV, and the worst by 3.9 eV. Sorted afterwards, those with a face that is said to be made neutral by a partly filled plane, or with a warning of a field, did no better than predicting no change, and those with a gap of over 6 eV were about 1.2 eV off. The work and the dipole are unchecked. About a fifth of the library was added after this comparison: most of its magnets, ordered alloys and semimetals, every crystal of over 24 atoms, and those with Pr, Nd or a noble gas.", "properties": {"valence offset": {"bar": "missed, with a mean error in a change of 0.92 eV, against a bar of 0.35 and 1.76 for predicting no change", "least_change_taken_as_resolved": "0.95 eV"}, "conduction offset": {"bar": "missed, with a mean error in a change of 0.70 eV, against a bar of 0.35 and 1.42 for predicting no change", "least_change_taken_as_resolved": "0.95 eV"}}}, "warnings": ["Under this face, AlGaAs₂'s ordered cell has planes with unlike shares of Ga and Al, where a random alloy's are alike. So its bare levels and the values belong to this ordering and ending, and needn't be the alloy's.", "AlGaAs₂ is a small ordered cell, which stands for a crystal whose mixed atoms are usually disordered. Its gap and band edges may differ from a random one's by a few tenths of an eV.", "Nothing tests how far the two crystals would react in time, or whether this interface could be grown. Other faces, endings or oxygen contents can give very different values."], "caution": "Some of these results are doubtful; see the notes after them.", "substrate": {"formula": "ZrMo2O8", "space_group": "C2/c", "lattice_lengths_A": [11.479, 7.852, 7.46], "face": "(001)", "cells_in_the_ending": 1, "outer_planes_before_relaxing": "O₂, O₂ at 0.8 Å, ZrMo₂ at 1.2 Å, O₂ at 1.6 Å", "on_the_relaxed_bare_face": "each element's outermost atom lies at a depth of 0.0 Å for O, 1.2 Å for Zr and 1.3 Å for Mo", "hse06_gap_eV": 4.33, "r2scan_rvv10_gap_without_spin_orbit_coupling_eV": 3.3, "spin_orbit_coupling_included": true, "bare_ionisation_energy_eV": 9.1, "bare_electron_affinity_eV": 4.77}, "film": {"formula": "AlGaAs2", "space_group": "P-4m2", "lattice_lengths_A": [3.996, 3.996, 5.672], "face": "(100)", "cells_in_the_ending": 1, "outer_planes_before_relaxing": "AlAs, GaAs at 2.0 Å", "on_the_relaxed_bare_face": "each element's outermost atom lies at a depth of 0.0 Å for As, 0.7 Å for Al and 2.1 Å for Ga", "note": "The lattice lengths are the unstrained crystal's, and the bare levels the strained film's.", "hse06_gap_eV": 1.75, "r2scan_rvv10_gap_without_spin_orbit_coupling_eV": 1.46, "spin_orbit_coupling_included": true, "bare_ionisation_energy_eV": 5.4, "bare_electron_affinity_eV": 3.65}, "fit": "2 cells of AlGaAs₂(100) on 1 of ZrMo₂O₈(001), with [01-1] along [1-10], in 45.1 Å² and 114 atoms; the film is strained by +1.2% and −1.7% in the plane and +0.0% along its normal", "values": {"valence_offset_eV": 3.84, "conduction_offset_eV": 1.26, "work_of_separation_J_per_m2": 0.88, "shortest_distance_across_A": 1.8, "interface_dipole_eV": 0.15, "alignment": "staggered (type II), with the lower conduction edge in ZrMo₂O₈ and the higher valence edge in AlGaAs₂"}, "standard_errors": {}, "definitions": {"valence_offset_eV": "The film's valence edge less the substrate's.", "conduction_offset_eV": "The film's conduction edge less the substrate's.", "work_of_separation_J_per_m2": "The energy to part the interface into two relaxed slabs, with the film still strained.", "shortest_distance_across_A": "The shortest distance between an atom of the substrate and one of the film.", "interface_dipole_eV": "How far joining raises the film's levels against the substrate's, from where a common vacuum level puts them."}, "search": ["the learned potential PET-MAD, with D3's dispersion, relaxed 48 placings of 2 pairs of endings, and has a work of separation of 0.99 J/m² for this one", "ZrMo₂O₈ ends, before relaxing and in one cell of its face, in O₂, O₂ at 0.8 Å, ZrMo₂ at 1.2 Å, O₂ at 1.6 Å", "AlGaAs₂ ends, before relaxing and in one cell of its face, in AlAs, GaAs at 2.0 Å", "AlGaAs₂'s indices are on its ordered cell's axes, and its (100) is the (110) face of its parent zincblende"], "other_endings": ["in the same DFT with AlGaAs₂ ending in GaAs, AlAs at 2.0 Å, which ranks 0.34 J/m² behind: valence offset +3.89 eV, conduction offset +1.31 eV, dipole +0.30 eV and work of separation 0.54 J/m², with a bare ionisation energy of 5.51 eV for AlGaAs₂ and Ga–O nearest across (its joined cell's furthest atom, of O, moved 1.92 Å; less sure, for a rearranged joined cell and the start of a reaction or of mixing)"], "bonding": "shortest distance across 1.80 Å (Al–O, the film's atom first); contacts within 1.17 times their covalent radii and 0.7 Å of both atoms' shortest: Al–O 4.4 per nm² at 1.80–1.89 Å, As–Zr 2.2 per nm² at 2.79 Å", "structure": {"cell_A": [[6.954, 0.0, 0.0], [2.52, 6.481, 0.0], [0.0, 0.0, 56.0]], "symbols": "O O O O Mo Zr Mo O O O O O O O O Mo Zr Mo O O O O O O O O Mo Zr Mo O O O O O O O O Mo Zr Mo O O O O O O O O Mo Zr Mo O O O O O O O O Mo Zr Mo O O O O Ga As Al As Ga As Al As Ga As Al As Ga As Al As Ga As Al As Ga As Al As Ga As Al As Ga As Al As Ga As Al As Ga As Al As Ga As Al As Ga As Al As", "substrate_atoms": 66, "positions_from_the_learned_potential_A": [[4.47, 0.0, 7.12], [7.08, 1.48, 7.29], [5.86, 3.84, 8.07], [8.52, 4.08, 7.91], [5.73, 6.42, 8.37], [8.94, 6.14, 8.36], [7.24, 2.9, 8.39], [4.04, 5.75, 8.09], [2.8, 1.54, 8.74], [7.09, 5.94, 9.56], [6.6, 1.32, 9.61], [7.4, 3.37, 10.34], [2.42, 5.29, 10.38], [3.98, 3.04, 10.98], [5.2, 5.46, 11.17], [6.64, 1.82, 11.5], [7.31, 5.13, 11.53], [3.69, 4.6, 11.53], [5.27, 0.74, 11.79], [0.99, 0.94, 12.09], [6.47, 3.33, 12.58], [2.0, 4.55, 12.7], [4.19, 4.44, 13.47], [6.68, 5.66, 13.58], [2.69, 1.52, 14.13], [5.38, 1.75, 14.41], [2.48, 4.36, 14.61], [5.84, 3.8, 14.66], [4.01, 0.65, 14.71], [7.92, 3.49, 14.92], [9.11, 5.92, 15.19], [3.81, 3.69, 15.74], [5.85, 5.58, 15.85], [4.01, 1.17, 16.63], [6.05, 3.05, 16.74], [0.75, 0.83, 17.29], [1.94, 3.25, 17.56], [5.84, 6.09, 17.77], [4.02, 2.94, 17.82], [7.38, 2.38, 17.86], [4.48, 4.99, 18.07], [7.17, 5.22, 18.34], [3.18, 1.09, 18.89], [5.67, 2.3, 19.0], [0.9, 2.19, 19.78], [3.39, 3.41, 19.89], [8.91, 5.91, 20.29], [4.64, 6.0, 20.66], [6.16, 2.16, 20.91], [2.52, 1.59, 20.93], [3.22, 4.97, 20.89], [4.64, 1.3, 21.56], [5.94, 3.72, 21.46], [7.47, 1.47, 22.01], [2.31, 3.45, 22.04], [3.29, 5.43, 22.78], [2.67, 0.86, 23.03], [7.4, 5.4, 23.26], [5.98, 1.3, 24.07], [2.61, 3.85, 23.89], [0.88, 0.59, 24.12], [4.41, 0.49, 23.69], [1.35, 2.8, 24.83], [4.02, 2.93, 24.12], [2.73, 5.24, 25.03], [3.78, 0.29, 25.36], [4.2, 2.79, 48.18], [4.33, 0.5, 48.88], [5.83, 6.27, 46.75], [5.74, 3.84, 46.63], [4.54, 3.02, 44.64], [4.44, 0.57, 44.68], [5.81, 6.27, 42.66], [5.73, 3.84, 42.66], [4.54, 3.05, 40.67], [4.45, 0.61, 40.66], [5.81, 6.27, 38.67], [5.73, 3.84, 38.67], [4.54, 3.05, 36.67], [4.45, 0.61, 36.67], [5.81, 6.27, 34.67], [5.73, 3.84, 34.67], [4.54, 3.05, 32.68], [4.45, 0.61, 32.68], [5.8, 6.28, 30.69], [5.72, 3.84, 30.7], [4.59, 3.08, 28.64], [4.49, 0.63, 28.77], [5.74, 6.15, 26.94], [5.58, 3.8, 26.59], [8.94, 6.03, 48.18], [2.12, 3.74, 48.88], [8.04, 3.03, 46.75], [1.0, 0.6, 46.63], [9.27, 6.26, 44.64], [2.22, 3.81, 44.68], [8.03, 3.03, 42.66], [0.99, 0.6, 42.66], [9.28, 6.29, 40.67], [2.24, 3.85, 40.66], [8.03, 3.03, 38.67], [0.99, 0.6, 38.67], [9.28, 6.29, 36.67], [2.24, 3.85, 36.67], [8.03, 3.03, 34.67], [0.99, 0.6, 34.67], [9.28, 6.29, 32.68], [2.24, 3.85, 32.68], [8.04, 3.05, 30.61], [0.99, 0.61, 30.71], [9.26, 6.24, 28.73], [2.24, 3.83, 28.58], [7.83, 3.01, 26.64], [1.05, 0.68, 26.93]], "relaxed_positions_A": [[4.47, 0.0, 7.12], [7.08, 1.48, 7.29], [5.86, 3.84, 8.07], [8.52, 4.08, 7.91], [5.73, 6.42, 8.37], [8.94, 6.14, 8.36], [7.24, 2.9, 8.39], [4.04, 5.75, 8.09], [2.8, 1.54, 8.74], [7.09, 5.94, 9.56], [6.6, 1.32, 9.61], [7.4, 3.37, 10.34], [2.42, 5.29, 10.38], [3.98, 3.04, 10.98], [5.2, 5.46, 11.17], [6.64, 1.82, 11.5], [7.31, 5.13, 11.53], [3.69, 4.6, 11.53], [5.27, 0.74, 11.79], [0.99, 0.94, 12.09], [6.47, 3.33, 12.58], [2.0, 4.55, 12.7], [4.19, 4.44, 13.47], [6.68, 5.66, 13.58], [2.69, 1.52, 14.13], [5.38, 1.75, 14.41], [2.48, 4.36, 14.61], [5.84, 3.8, 14.66], [4.01, 0.65, 14.71], [7.92, 3.49, 14.92], [9.11, 5.92, 15.19], [3.81, 3.69, 15.74], [5.85, 5.58, 15.85], [4.01, 1.17, 16.63], [6.05, 3.05, 16.74], [0.75, 0.83, 17.29], [1.94, 3.25, 17.56], [5.84, 6.09, 17.77], [4.02, 2.94, 17.82], [7.38, 2.38, 17.86], [4.48, 4.99, 18.07], [7.17, 5.22, 18.34], [3.18, 1.09, 18.89], [5.67, 2.3, 19.0], [0.9, 2.19, 19.78], [3.39, 3.41, 19.89], [8.87, 5.91, 20.28], [4.6, 6.02, 20.64], [6.18, 2.18, 20.93], [2.54, 1.6, 20.96], [3.18, 4.98, 20.9], [4.65, 1.31, 21.59], [5.93, 3.75, 21.46], [7.47, 1.52, 22.04], [2.31, 3.44, 22.04], [3.21, 5.46, 22.76], [2.67, 0.82, 22.99], [7.4, 5.35, 23.36], [6.0, 1.24, 24.11], [2.64, 3.85, 23.9], [0.93, 0.61, 24.16], [4.42, 0.47, 23.7], [1.39, 2.81, 24.86], [4.05, 2.92, 24.05], [2.95, 5.21, 25.03], [3.72, 0.35, 25.34], [4.2, 2.81, 48.19], [4.32, 0.51, 48.89], [5.82, 6.29, 46.77], [5.73, 3.85, 46.64], [4.53, 3.04, 44.65], [4.43, 0.59, 44.69], [5.8, 6.29, 42.68], [5.72, 3.85, 42.68], [4.54, 3.06, 40.68], [4.44, 0.62, 40.68], [5.8, 6.29, 38.68], [5.72, 3.85, 38.68], [4.54, 3.06, 36.68], [4.44, 0.62, 36.68], [5.8, 6.29, 34.69], [5.72, 3.85, 34.69], [4.54, 3.06, 32.69], [4.44, 0.62, 32.69], [5.79, 6.3, 30.71], [5.71, 3.86, 30.69], [4.59, 3.13, 28.63], [4.46, 0.67, 28.75], [5.72, 6.17, 26.94], [5.56, 3.82, 26.53], [8.93, 6.05, 48.19], [2.11, 3.76, 48.89], [8.03, 3.05, 46.77], [0.99, 0.61, 46.64], [9.27, 6.28, 44.65], [2.21, 3.83, 44.69], [8.02, 3.05, 42.68], [0.98, 0.61, 42.68], [9.27, 6.3, 40.68], [2.23, 3.86, 40.68], [8.02, 3.05, 38.68], [0.98, 0.61, 38.68], [9.27, 6.3, 36.68], [2.23, 3.86, 36.68], [8.02, 3.05, 34.69], [0.98, 0.61, 34.69], [9.27, 6.3, 32.69], [2.23, 3.86, 32.69], [8.03, 3.07, 30.64], [0.97, 0.62, 30.72], [9.22, 6.25, 28.78], [2.23, 3.84, 28.59], [7.81, 3.04, 26.66], [0.99, 0.68, 26.94]], "largest_force_eV_per_A": 0.027}, "notes_on_the_results": {"warnings": ["The joined cell has rearranged, moving an atom of O in ZrMo₂O₈ by 1.4 Å, and another search could end elsewhere.", "The crystals have begun to react or mix, and the values include that. These atoms have lost at least half of their shortest bonds to their own crystal, and are bonded to the other: 1 O of ZrMo₂O₈ (from Zr to Al)."]}, "run_times": ["structure search with the learned potential PET-MAD and D3 (114 atoms): 460 s on 16 vCPUs (AMD EPYC).", "r²SCAN+rVV10 potentials and edges of a bulk crystal in our DFT code, 2 runs (4 to 22 atoms): 7 to 9 s each on 16 vCPUs (AMD EPYC, Intel Xeon).", "HSE06 band edges of a bulk crystal in our DFT code (22 atoms): 20 s on 60 vCPUs (AMD EPYC).", "HSE06 band edges of a bulk crystal in our DFT code (4 atoms): 9 s on 16 vCPUs (AMD EPYC).", "r²SCAN+rVV10 relaxation of a slab in our DFT code, 5 runs (48 to 114 atoms): 79 to 549 s each on 16 vCPUs (AMD EPYC).", "r²SCAN+rVV10 single point of a slab in our DFT code, 5 runs (48 to 114 atoms): 39 to 204 s each on 16 vCPUs (AMD EPYC)."]}